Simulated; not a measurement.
{"property": "binding of a point defect to a dislocation", "host": "W", "host_structure": "bcc", "dislocation": "⟨100⟩ edge dislocation", "burgers_vector": "⟨100⟩, 3.15 Å long", "line": "⟨011⟩", "glide_plane": "{011}", "defect": "interstitial S", "series": ["Interstitials at the ⟨100⟩ edge dislocation in W, by defect", "Interstitial S at the dislocations of W, by dislocation", "Interstitial S at the ⟨100⟩ edge dislocation in bcc elements, by host"], "definition": "The defect's energy in the perfect crystal less that at its best place found at the core, each over the same cell without it, so that a positive value means attraction. The defect is defined by the atoms added and removed, and may take any shape.", "cell": "A periodic cell of 588 atoms, 8.9 Å long along the line, has two straight dislocations of opposite sign. Each lies 20 Å from the nearest other, and the cell was strained to cancel its mean normal stresses across the line, which leaves shear stresses of up to 0.7 GPa. One dislocation takes the defect.", "method": "Plane-wave PAW DFT in our DFT code, at 0 K, with no vibrations or spin–orbit coupling. Every run has a cutoff of 330 eV (the middle of its fade, and below the program's default for many elements), with our DFT code's larger frozen core for W, and Gaussian smearing of 0.25 eV. PBEsol relaxed the structures, at its own lattice. The values in r²SCAN and RPBE are single points on those, scaled to each one's own volume. Each supercell's energy follows our DFT code's search for lower electronic states, magnetic ones included. The reference is a perfect supercell of 252 atoms with the same length along the line. Forces are under 0.02 eV/Å, with the atoms over 11 Å across the line from the defect held, on a 1×1×2 k-mesh that is shifted by a quarter step. Half-shifted meshes of 2×2×7 and 3×3×7 in the two cells, run from the same moments with no new search, change PBEsol's binding by -0.07 eV, which is added to each method's value. They also decide between places within 0.08 eV.", "search": "At the core the learned potential PET-MAD made 88 relaxations, from unlike hollows and other places and from random leaps. DFT relaxed 3 structures: the lowest of those. The perfect crystal was searched likewise, with 1 in DFT.", "known_errors": "This kind of calculation narrowly missed its check against measurements. r²SCAN gave 9 of 13 bindings within a factor of 1.5 (median error 18%), while H in Al, N in Fe, O in Ta and Ag in Al were 36 to 70% too weak. Differences between like cases had 13 of 16 signs right, but a median error of 53%, where 50% was allowed. That covers only the hosts Al, Fe, Ni, Cu, Ag, Ta and W. In a test with embedded-atom potentials, this cell bound a vacancy 3% more strongly in W and 0% more strongly in Fe than a cell over twice as wide. In 5 DFT repeats, a line at least half as long again changed the binding by 0.015 eV (3%) on average. In 11 random cases, a search twice as wide and from another seed changed none by over 0.03 eV (3%). On nine bindings in Al, Cu, Mo and W, eight of them in smaller cells, r²SCAN in VASP differed by 0.012 eV (2%) on average, and by at most 0.035 eV (9%). On 27 in Al, Nb and Ta it differed by 0.029 eV (4%) on average, and most for Fe, whose moments differed too: by 0.12 eV (14%) in Ta, and by 0.23 eV in Nb, where our DFT code found no binding. In 58 tests of r²SCAN, PBEsol and RPBE on small cells, these settings gave forces within 0.5% of those at 600 eV with the default cores.", "binding_energy_eV": {"PBEsol": 7.87, "r²SCAN": 8.03, "RPBE": 7.48}, "agreement": "All find attraction. They span 0.55 eV, or 7% of their mean size.", "by_place": {"about": "PBEsol's binding at each unlike place that it relaxed, on the relaxations' mesh, plus the finer meshes' change of the best place's binding. So the other rows can be 0.1 eV off.", "columns": ["x from the core's middle (Å)", "y", "the clean site's volume (% over the crystal's)", "nearest atoms", "binding (eV)"], "rows": [[0.8, 0.7, 10.9, "7 W at 2.45–2.60 Å", 7.87], [0.8, 0.7, 10.9, "7 W at 2.44–2.58 Å", 7.71], [-0.6, 0.6, 10.6, "7 W at 2.37–2.60 Å", 7.1]]}, "structures_in_PBEsol": {"about": "Of the main states. Atoms are given in Å from the guest, with z along the line, and at the core y normal to {011}. The crystal's nearest neighbours are 2.73 Å apart. An interstitial's clean site is the six nearest atoms of the clean cell. A Löwdin charge depends on its basis, and suits only a comparison of the two places.", "clean_core": {"atoms_unlike_the_crystal's_by_common_neighbour_analysis_in_4.46_ang_of_line": {"other": 10}}, "at_the_core": {"ang_from_the_core's_middle": 1.1, "side": "away from the extra half-plane (stretched)", "clean_site's_Voronoi_volume_percent_over_the_crystal's": 10.9, "nearest_atoms": "7 W at 2.45–2.60 Å", "host_atoms_that_moved_over_0.3_bonds": 2, "Lowdin_charge_e": 0.02, "moment_added_to_the_cell_muB": 0.0, "atoms": ["S 0.00 0.00 0.00", "W -0.01 0.36 2.43", "W 0.01 2.38 -0.82", "W 2.36 0.43 -0.76", "W -1.41 -1.97 -0.74", "W -2.37 0.48 -0.76", "W 1.41 -2.00 -0.73", "W 0.00 -2.11 1.51", "W 1.86 2.50 1.54", "W -1.88 2.52 1.53", "W -0.01 0.42 -3.58", "W 0.00 -2.09 -2.94", "W -2.82 -1.77 1.52", "W 2.83 -1.83 1.52"]}, "in_the_perfect_crystal": {"nearest_atoms": "6 W at 2.12–2.30 Å", "host_atoms_that_moved_over_0.3_bonds": 0, "Lowdin_charge_e": 0.38, "moment_added_to_the_cell_muB": 0.0, "atoms": ["S 0.00 0.00 0.00", "W 0.01 1.50 -1.50", "W -0.01 -1.50 1.50", "W -1.63 1.14 1.13", "W 1.63 -1.15 -1.13", "W -1.63 -1.16 -1.13", "W 1.64 1.16 1.13", "W 0.00 -1.11 -3.34", "W 0.00 1.11 3.34", "W 0.00 3.39 1.08", "W 0.00 -3.39 -1.08", "W -3.17 1.14 -1.14", "W 3.18 -1.15 1.14", "W -3.18 -1.15 1.14", "W 3.18 1.15 -1.14", "W -1.64 1.13 -3.43", "W 1.64 -1.13 3.43", "W -1.65 -1.14 3.43", "W 1.65 1.14 -3.43", "W -1.63 3.44 -1.14", "W 1.64 -3.44 1.14", "W 1.64 3.45 -1.14", "W -1.64 -3.45 1.14"]}}, "run_times": ["PBEsol relaxation of the host alone in the dipole's cell, with a search for lower electronic states, in our DFT code (588 atoms): 131 s on one H200.", "a search of a defect's sites and shapes, with the learned potential PET-MAD, 2 runs (252 to 588 atoms): 327 to 508 s each on 16 vCPUs (AMD EPYC).", "PBEsol relaxation of the defect in the dipole's cell, with a search for lower electronic states, in our DFT code, 3 runs (589 atoms): 118 to 130 s each on one H100.", "PBEsol relaxation of the host after the guest has left, in the dipole's cell, with a search for lower electronic states, in our DFT code (588 atoms): 123 s on one H100.", "PBEsol single point of the host alone in the dipole's cell, on a finer mesh, in our DFT code (588 atoms): 66 s on one H200.", "PBEsol single point of the defect in the dipole's cell, on a finer mesh, in our DFT code (589 atoms): 76 s on one H100.", "r²SCAN single point of the defect in the dipole's cell, with a search for lower electronic states, in our DFT code (589 atoms): 186 s on one H100.", "r²SCAN single point of the host alone in the dipole's cell, with a search for lower electronic states, in our DFT code (588 atoms): 182 s on one H200.", "RPBE single point of the defect in the dipole's cell, with a search for lower electronic states, in our DFT code (589 atoms): 100 s on one H100.", "RPBE single point of the host alone in the dipole's cell, with a search for lower electronic states, in our DFT code (588 atoms): 100 s on one H200.", "PBEsol relaxation of the host alone in the perfect supercell, with a search for lower electronic states, in our DFT code (252 atoms): 553 s on 16 vCPUs (AMD EPYC).", "PBEsol relaxation of the defect in the perfect supercell, with a search for lower electronic states, in our DFT code (253 atoms): 27 s on one H100.", "PBEsol single point of the host alone in the perfect supercell, on a finer mesh, in our DFT code (252 atoms): 38 s on one H200.", "PBEsol single point of the defect in the perfect supercell, on a finer mesh, in our DFT code (253 atoms): 28 s on one H100.", "r²SCAN single point of the defect in the perfect supercell, with a search for lower electronic states, in our DFT code (253 atoms): 35 s on one H100.", "r²SCAN single point of the host alone in the perfect supercell, with a search for lower electronic states, in our DFT code (252 atoms): 1,137 s on 16 vCPUs (AMD EPYC).", "RPBE single point of the defect in the perfect supercell, with a search for lower electronic states, in our DFT code (253 atoms): 23 s on one H100.", "RPBE single point of the host alone in the perfect supercell, with a search for lower electronic states, in our DFT code (252 atoms): 642 s on 16 vCPUs (AMD EPYC)."]}